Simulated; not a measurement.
{"formula": "Ba5Rh2O9", "space_group": "P321", "property": "a calculation that gave no result", "of": {"calculation": "the phonons' Boltzmann equation", "settings": {"functional": "r2SCAN", "temperature": 300, "grain": 100}}, "method": {"name": "the phonons' Boltzmann equation, for the crystal as relaxed in r²SCAN", "program": "dft"}, "notes": ["The remaining notes are on the crystal's structure and ground state.", "Without a U, r²SCAN can turn an insulating oxide or halide with moments into a metal.", "r²SCAN can give a metal moments that are too large, or that the real one lacks, and can choose the wrong order."], "caution": "The crystal's structure or ground state is in some doubt; see the notes after the results.", "structure": {"cell": {"a": 10.146, "c": 8.842}, "sites": [["Ba", "1a", 0, 0, 0], ["Ba", "2d", "1/3", "2/3", 0.2456], ["Ba", "3e", 0.6334, 0, 0], ["Ba", "3f", 0.673, 0, 0.5], ["Ba", "6g", 0.0331, 0.3362, 0.7375], ["Rh", "2c", 0, 0, 0.3527], ["Rh", "2d", "1/3", "2/3", 0.597], ["Rh", "2d", "1/3", "2/3", 0.8938], ["O", "3f", 0.1522, 0, 0.5], ["O", "6g", 0.0089, 0.8368, 0.2255], ["O", "6g", 0.1687, 0.6497, 0.745], ["O", "6g", 0.1777, 0.4924, 0.0221], ["O", "6g", 0.1784, 0.4996, 0.4714]], "relaxed_in": "r²SCAN", "starting_structure": "a guess, made by putting other elements into another crystal's structure, and relaxing or resizing it with learned potentials"}, "ground_state": {"method": "r²SCAN", "program": "dft", "energy_above_hull_meV_per_atom": 0, "magnetic_order": "ferromagnetic", "kind_of_order_is_decided_in_this_method": false}, "notes_on_the_results": {"notes": ["The conductivity isn't settled, since in 5 of the 24 pairs of displaced supercells the electrons settled with other magnetic moments than the crystal's at rest. The supercells have other k-points and another smearing than the ground state, which can change a metal's moments too.", "The remaining notes are on the crystal's structure and ground state.", "The magnetic order is undecided, since the lowest states are too close to rank with confidence.", "The Rh ions lie on a symmetry axis and, by a rough count from the net moment, may have their d level partly filled. Uniform strains that split it led to no clearly lower state, but no run started from a Jahn–Teller distortion that alternates from ion to ion. So r²SCAN could have missed a gap that needs such a distortion, or an order of the orbitals or charges.", "The ground state's Fermi level lies about 0.5 eV below a gap of about 1.7 eV, with 6 holes between them for every 48 atoms.", "The ground state leaves out spin–orbit coupling, which is strong on Rh, and can change or remove the moments, and with them the order and any gap."]}, "run_times": {"this_calculation": ["Drawing of randomly displaced supercells: 5 s on 4 vCPUs (Intel Xeon).", "r²SCAN single point, 49 runs (spin-polarised): from 2.2 min (192 atoms, 6 k-points) to 26 min (192 atoms, 12 k-points) on 16 vCPUs, summing to 7.4 h.", "r²SCAN single point, 3 runs (240 atoms, spin-polarised): from 8.3 min (12 k-points) to 13 min (16 k-points) on 32 vCPUs (Intel Xeon), summing to 33 min.", "Together these used 136 vCPU-hours."]}}